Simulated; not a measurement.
{"formula": "Ba2ScGaO5", "space_group": "Imma", "property": "surface energy and band edges", "of": {"face": "(0 1 0)", "terminations": ["Ba, with O at 0.37 Å beneath it as cut", "O, with Sc at 0.15 Å beneath it as cut"]}, "method": {"name": "r²SCAN on a slab", "program": "dft"}, "notes": ["The cut breaks 22.4 Ba–O (2.71 to 2.88 Å) and 5.6 Sc–O (2.23 Å) bonds per nm², for the two new faces together.", "The slab's two sides differ, so its energy and stress are their means, and any pair of numbers is in the order of the terminations.", "The slab is bare and stoichiometric. A learned potential (PET-OMat) chose its cut.", "The remaining notes are on the crystal's structure and ground state.", "The gap in r²SCAN is typically 20 to 30% too narrow, by our tests."], "caution": "Some of these results are doubtful; see the notes after them.", "structure": {"cell": {"a": 5.903, "b": 15.39, "c": 6.053}, "sites": [["Ba", "8h", 0, 0.1185, 0.5038], ["Sc", "4a", 0, 0, 0], ["Ga", "4e", 0, 0.25, 0.0629], ["O", "4c", 0.25, 0.25, 0.25], ["O", "8g", 0.25, 0.0099, 0.25], ["O", "8h", 0, 0.1426, 0.9369]], "relaxed_in": "r²SCAN", "starting_structure": "a guess, made by putting other elements into another crystal's structure, and relaxing or resizing it with learned potentials", "slab": {"atoms": 54, "thickness_A": 23.1, "surface_cell": {"a": 5.9, "b": 6.05, "gamma": 90.0}}}, "values": {"mean_surface_energy_J_per_m2": null, "ionisation_energy_eV": null, "electron_affinity_eV": null}, "ground_state": {"method": "r²SCAN", "program": "dft", "energy_above_hull_meV_per_atom": 11, "magnetic_order": "none"}, "notes_on_the_results": {"notes": ["As cut, the slab has an electric field inside, from a polar cut or from charge that passes between its sides, and it wasn't relaxed. Another termination of this face needn't have one. Such a field tilts a slab's levels, and makes its energy depend on its thickness. So its figures are unreliable, and none is given as a value.", "The remaining notes are on the crystal's structure and ground state.", "The crystal lies 11 meV per atom above another structure of this formula, one from our own calculations in space group Cmcm."], "on_the_method": {"known_error": "None applies, since it gives no value."}}, "run_times": {"this_property": ["The learned potential PET-OMat, first guess at the structure, which DFT may not use (18 atoms): 11 s on 4 vCPUs (Intel Xeon).", "The learned potential PET-OMat, screening and relaxations of candidate slabs, 4 runs (at most 128 atoms): from 86 s (1 face) to 8.4 min (13 faces) on 16 vCPUs, summing to 15 min.", "r²SCAN single point, 16 runs: from 9 s (36 atoms, 30 k-points) to 3.5 min (90 atoms, 49 k-points, cell with vacuum) on 16 vCPUs, summing to 15 min.", "r²SCAN single point, 3 runs (18 atoms): from 13 s (63 k-points) to 22 s (4×4×4 k-mesh) on 4 vCPUs, summing to 50 s.", "r²SCAN relaxation in a fixed cell, 4 runs (4 k-points, cell with vacuum): from 32 s (54 atoms, 7 steps) to 72 s (108 atoms, 7 steps) on 16 vCPUs, summing to 3.3 min.", "r²SCAN single point with band energies, 2 runs (cell with vacuum): 2.5 min (90 atoms, 9 k-points, bands at 20 k-points) and 2.6 min (108 atoms, 6 k-points, bands at 17 k-points) on 16 vCPUs.", "r²SCAN single point with band energies, 2 runs (18 atoms, 32 k-points, bands at 1 k-point): 8 to 17 s each on 4 vCPUs.", "HSE06 single point, 3 runs: from 15 s (18 atoms, 32 k-points) to 2.3 min (72 atoms, 4 k-points, cell with vacuum) on 16 vCPUs (AMD EPYC), summing to 3.6 min.", "Together these used 11 vCPU-hours.", "These runs were for 5 cuts of its faces together."]}}